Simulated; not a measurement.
{"material": "I4/mmm Rb₂CaH₄(001) on F-43m InSb(110)", "family": "junctions of semiconductors and insulators", "design": {"substrate": "InSb", "film": "Rb2CaH4", "fit": 1}, "method": "One abrupt interface between two stoichiometric slabs in vacuum, at 0 K, with the film strained to the substrate. Indices are on the axes of each space group's standard setting. Each crystal was relaxed beforehand in r²SCAN+rVV10 in VASP. The learned potential PET-MAD ranked its faces and endings, and with D3 chose the arrangement, and but for magnetic metals and some other magnets set the film's thinning and inner displacements and each slab's far face, which DFT holds as they are. r²SCAN+rVV10 in our DFT code (PAW, 480 eV, dipole correction) relaxed up to 6 Å on each side of the interface, and the same atoms of each slab alone, for up to three pairs of endings. The values are those of the pair with the highest work of separation less the cost of its two cuts, which is the potential's less what the bare slabs gain in DFT. Band edges are those of the unstrained bulk crystals in HSE06, plus any spin–orbit shift from r²SCAN in VASP, lined up by the atoms' potentials in each slab's middle, and followed to the interface along any field there.", "check_against_measurements": {"summary": "The valence offsets were compared with published measurements on 103 pairs, whatever face was measured, and the conduction offsets on 40, many of them derived from measured gaps. They were 0.91 and 0.93 eV off (root mean square). Half of the valence offsets were within 0.38 eV, but 19 missed by over 1 eV, and the worst by 3.9 eV. Sorted afterwards, those with a face that is said to be made neutral by a partly filled plane, or with a warning of a field, did no better than predicting no change, and those with a gap of over 6 eV were about 1.2 eV off. The work and the dipole are unchecked. About a fifth of the library was added after this comparison: most of its magnets, ordered alloys and semimetals, every crystal of over 24 atoms, and those with Pr, Nd or a noble gas.", "properties": {"valence offset": {"bar": "missed, with a mean error in a change of 0.92 eV, against a bar of 0.35 and 1.76 for predicting no change", "least_change_taken_as_resolved": "0.95 eV"}, "conduction offset": {"bar": "missed, with a mean error in a change of 0.70 eV, against a bar of 0.35 and 1.42 for predicting no change", "least_change_taken_as_resolved": "0.95 eV"}}}, "known_limit": "Our DFT code often warns that a k-mesh, which is shifted off Γ, lacks the crystal's symmetry. For 107 bulk crystals with that warning, the HSE06 gaps were within 0.1 eV of VASP's. Its effect on the slabs is untested.", "warnings": ["Nothing tests how far the two crystals would react in time, or whether this interface could be grown. Other faces, endings or oxygen contents can give very different values."], "caution": "Some of these results are doubtful; see the notes after them.", "substrate": {"formula": "InSb", "space_group": "F-43m", "lattice_lengths_A": [6.528, 6.528, 6.528], "face": "(110)", "cells_in_the_ending": 1, "outer_planes_before_relaxing": "InSb, InSb at 2.3 Å", "on_the_relaxed_bare_face": "each element's outermost atom lies at a depth of 0.0 Å for Sb and 0.8 Å for In", "hse06_gap_eV": 0.09, "r2scan_rvv10_gap_without_spin_orbit_coupling_eV": 0.09, "spin_orbit_coupling_included": true, "bare_ionisation_energy_eV": 4.59, "bare_electron_affinity_eV": 4.51}, "film": {"formula": "Rb2CaH4", "space_group": "I4/mmm", "lattice_lengths_A": [4.459, 4.459, 14.713], "face": "(001)", "cells_in_the_ending": 1, "outer_planes_before_relaxing": "RbH, CaH₂ at 2.3 Å", "on_the_relaxed_bare_face": "each element's outermost atom lies at a depth of 0.0 Å for H, 0.1 Å for Rb and 2.3 Å for Ca", "note": "The lattice lengths are the unstrained crystal's, and the bare levels the strained film's.", "hse06_gap_eV": 4.43, "r2scan_rvv10_gap_without_spin_orbit_coupling_eV": 3.72, "spin_orbit_coupling_included": true, "bare_ionisation_energy_eV": 4.63, "bare_electron_affinity_eV": 0.21}, "fit": "3 cells of Rb₂CaH₄(001) on 2 of InSb(110), with [010] along [1-10], in 60.3 Å² and 103 atoms; the film is strained by +3.5% and −2.4% in the plane and +0.0% along its normal", "values": {"valence_offset_eV": -0.66, "conduction_offset_eV": 3.68, "work_of_separation_J_per_m2": 0.17, "shortest_distance_across_A": 3.61, "interface_dipole_eV": -0.62, "alignment": "straddling (type I), with the lower conduction edge in InSb and the higher valence edge in InSb"}, "standard_errors": {}, "definitions": {"valence_offset_eV": "The film's valence edge less the substrate's.", "conduction_offset_eV": "The film's conduction edge less the substrate's.", "work_of_separation_J_per_m2": "The energy to part the interface into two relaxed slabs, with the film still strained.", "shortest_distance_across_A": "The shortest distance between an atom of the substrate and one of the film.", "interface_dipole_eV": "How far joining raises the film's levels against the substrate's, from where a common vacuum level puts them."}, "search": ["the learned potential PET-MAD, with D3's dispersion, relaxed 32 placings, and has a work of separation of 0.27 J/m² for this one", "InSb ends, before relaxing and in one cell of its face, in InSb, InSb at 2.3 Å", "Rb₂CaH₄ ends, before relaxing and in one cell of its face, in RbH, CaH₂ at 2.3 Å"], "other_endings": [], "bonding": "shortest distance across 3.61 Å (Rb–Sb, the film's atom first); contacts within 1.17 times their covalent radii and 0.7 Å of both atoms' shortest: Rb–Sb 5.0 per nm² at 3.61–4.19 Å", "structure": {"cell_A": [[4.616, 0.0, 0.0], [0.0, 13.055, 0.0], [0.0, 0.0, 57.6]], "symbols": "In Sb In Sb In Sb In Sb In Sb In Sb In Sb In Sb In Sb In Sb In Sb In Sb In Sb In Sb In Sb In Sb In Sb In Sb In Sb In Sb H Rb Ca H H Rb H H Rb Ca H H Rb H H Rb Ca H H Rb H H Rb Ca H H Rb H H Rb Ca H H Rb H H Rb Ca H H Rb H H Rb Ca H H Rb H H Rb Ca H H Rb H H Rb Ca H H Rb H", "substrate_atoms": 40, "positions_from_the_learned_potential_A": [[2.3, 3.73, 7.66], [0.0, 5.1, 6.84], [0.01, 13.0, 9.34], [2.31, 1.58, 9.44], [2.31, 3.26, 11.71], [0.0, 4.9, 11.71], [0.0, 0.0, 14.02], [2.31, 1.63, 14.02], [2.31, 3.26, 16.33], [0.0, 4.9, 16.33], [0.0, 0.0, 18.63], [2.31, 1.63, 18.63], [2.31, 3.26, 20.94], [0.0, 4.9, 20.94], [0.0, 0.0, 23.25], [2.31, 1.63, 23.25], [2.29, 3.23, 25.59], [4.6, 4.87, 25.54], [4.6, 0.43, 27.3], [2.3, 1.8, 28.04], [2.3, 10.26, 7.66], [0.0, 11.63, 6.84], [0.01, 6.47, 9.34], [2.31, 8.11, 9.44], [2.31, 9.79, 11.71], [0.0, 11.42, 11.71], [0.0, 6.53, 14.02], [2.31, 8.16, 14.02], [2.31, 9.79, 16.33], [0.0, 11.42, 16.33], [0.0, 6.53, 18.63], [2.31, 8.16, 18.63], [2.31, 9.79, 20.94], [0.0, 11.42, 20.94], [0.0, 6.53, 23.25], [2.31, 8.16, 23.25], [2.3, 9.73, 25.6], [4.61, 11.35, 25.52], [4.6, 7.0, 27.34], [2.29, 8.38, 28.13], [4.58, 8.92, 50.76], [2.27, 6.74, 50.66], [4.58, 4.57, 48.47], [2.27, 4.57, 48.46], [4.57, 6.75, 48.44], [2.27, 6.75, 46.3], [4.58, 4.57, 46.18], [2.27, 6.75, 43.42], [4.58, 8.92, 43.3], [2.27, 6.75, 41.12], [4.58, 6.75, 41.12], [2.27, 4.57, 41.12], [4.58, 4.57, 38.94], [2.27, 6.75, 38.82], [4.58, 8.92, 36.06], [2.27, 6.75, 35.94], [4.57, 8.94, 33.77], [2.27, 8.91, 33.8], [4.58, 6.76, 33.91], [2.26, 6.78, 31.56], [4.57, 4.66, 31.51], [4.58, 4.57, 50.76], [2.27, 2.39, 50.66], [4.58, 0.22, 48.47], [2.27, 0.22, 48.46], [4.57, 2.4, 48.44], [2.27, 2.4, 46.3], [4.58, 0.22, 46.18], [2.27, 2.4, 43.42], [4.58, 4.57, 43.3], [2.27, 2.4, 41.12], [4.58, 2.4, 41.12], [2.27, 0.22, 41.12], [4.58, 0.22, 38.94], [2.27, 2.4, 38.82], [4.58, 4.57, 36.06], [2.27, 2.4, 35.94], [4.58, 4.59, 33.77], [2.26, 4.57, 33.83], [4.58, 2.39, 33.8], [2.28, 2.44, 31.6], [4.57, 0.1, 31.46], [4.58, 0.21, 50.76], [2.27, 11.09, 50.66], [4.58, 8.93, 48.47], [2.27, 8.93, 48.46], [4.57, 11.1, 48.44], [2.27, 11.1, 46.3], [4.58, 8.92, 46.18], [2.27, 11.1, 43.42], [4.58, 0.22, 43.3], [2.27, 11.1, 41.12], [4.58, 11.1, 41.12], [2.27, 8.92, 41.12], [4.58, 8.92, 38.94], [2.27, 11.1, 38.82], [4.58, 0.22, 36.06], [2.27, 11.1, 35.94], [4.57, 0.19, 33.73], [2.26, 0.23, 33.8], [4.58, 11.09, 33.93], [2.28, 11.01, 31.36], [4.58, 8.92, 31.53]], "relaxed_positions_A": [[2.3, 3.73, 7.66], [0.0, 5.1, 6.84], [0.01, 13.0, 9.34], [2.31, 1.58, 9.44], [2.31, 3.26, 11.71], [0.0, 4.9, 11.71], [0.0, 0.0, 14.02], [2.31, 1.63, 14.02], [2.31, 3.26, 16.33], [0.0, 4.9, 16.33], [0.0, 0.0, 18.63], [2.31, 1.63, 18.63], [2.31, 3.26, 20.94], [0.0, 4.9, 20.94], [0.0, 0.0, 23.25], [2.31, 1.63, 23.25], [2.3, 3.22, 25.61], [4.61, 4.88, 25.55], [4.61, 0.42, 27.4], [2.3, 1.84, 28.08], [2.3, 10.26, 7.66], [0.0, 11.63, 6.84], [0.01, 6.47, 9.34], [2.31, 8.11, 9.44], [2.31, 9.79, 11.71], [0.0, 11.42, 11.71], [0.0, 6.53, 14.02], [2.31, 8.16, 14.02], [2.31, 9.79, 16.33], [0.0, 11.42, 16.33], [0.0, 6.53, 18.63], [2.31, 8.16, 18.63], [2.31, 9.79, 20.94], [0.0, 11.42, 20.94], [0.0, 6.53, 23.25], [2.31, 8.16, 23.25], [2.3, 9.72, 25.63], [4.61, 11.37, 25.54], [4.61, 7.0, 27.39], [2.3, 8.41, 28.16], [4.58, 8.91, 50.72], [2.27, 6.74, 50.62], [4.58, 4.57, 48.43], [2.27, 4.57, 48.42], [4.57, 6.75, 48.4], [2.27, 6.74, 46.26], [4.58, 4.57, 46.14], [2.27, 6.74, 43.38], [4.58, 8.92, 43.26], [2.27, 6.74, 41.08], [4.58, 6.74, 41.08], [2.27, 4.57, 41.08], [4.58, 4.57, 38.9], [2.27, 6.74, 38.78], [4.58, 8.92, 36.02], [2.27, 6.74, 35.9], [4.58, 8.92, 33.74], [2.27, 8.92, 33.73], [4.58, 6.75, 33.79], [2.27, 6.75, 31.6], [4.58, 4.65, 31.46], [4.58, 4.56, 50.72], [2.27, 2.39, 50.62], [4.58, 0.22, 48.43], [2.27, 0.22, 48.42], [4.57, 2.4, 48.4], [2.27, 2.39, 46.26], [4.58, 0.22, 46.14], [2.27, 2.39, 43.38], [4.58, 4.57, 43.26], [2.27, 2.39, 41.08], [4.58, 2.39, 41.08], [2.27, 0.22, 41.08], [4.58, 0.22, 38.9], [2.27, 2.39, 38.78], [4.58, 4.57, 36.02], [2.27, 2.39, 35.9], [4.58, 4.58, 33.75], [2.27, 4.57, 33.76], [4.58, 2.39, 33.7], [2.27, 2.45, 31.64], [4.58, 0.14, 31.35], [4.58, 0.21, 50.72], [2.27, 11.09, 50.62], [4.58, 8.92, 48.43], [2.27, 8.92, 48.42], [4.57, 11.1, 48.4], [2.27, 11.1, 46.26], [4.58, 8.92, 46.14], [2.27, 11.1, 43.38], [4.58, 0.22, 43.26], [2.27, 11.1, 41.08], [4.58, 11.1, 41.08], [2.27, 8.92, 41.08], [4.58, 8.92, 38.9], [2.27, 11.1, 38.78], [4.58, 0.22, 36.02], [2.27, 11.1, 35.9], [4.58, 0.2, 33.7], [2.27, 0.22, 33.7], [4.58, 11.09, 33.75], [2.27, 11.02, 31.44], [4.58, 8.89, 31.46]], "largest_force_eV_per_A": 0.019}, "notes_on_the_results": {"warnings": ["r²SCAN inverts InSb's bands, at least with spin–orbit coupling, so its shifts are those of its p and s levels at Γ, which were told apart once beforehand. Its edges are less sure for that."]}, "run_times": ["structure search with the learned potential PET-MAD and D3 (103 atoms): 111 s on 16 vCPUs (Intel Xeon).", "r²SCAN+rVV10 potentials and edges of a bulk crystal in our DFT code, 2 runs (2 to 7 atoms): 5 to 9 s each on 16 vCPUs (AMD EPYC).", "HSE06 band edges of a bulk crystal in our DFT code, 2 runs (2 to 7 atoms): 6 to 9 s each on 16 vCPUs (AMD EPYC, Intel Xeon).", "r²SCAN+rVV10 relaxation of a slab in our DFT code, 3 runs (40 to 103 atoms): 36 to 197 s each on 16 vCPUs (AMD EPYC).", "r²SCAN+rVV10 single point of a slab in our DFT code, 3 runs (40 to 103 atoms): 29 to 71 s each on 16 vCPUs (AMD EPYC)."]}